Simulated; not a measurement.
{"series": "Pd clusters on bare cubic TaN(100), distorted", "what_changes": "the number of atoms", "about": "These values are gathered from the members' own records, and the series may have further members that aren't given here. A pair of members is compared in the methods that have both. The methods disagree on it if two put it in opposite orders, each by more than any stated margin, and it's otherwise too close to tell if one is within that margin. Signs are counted likewise. A percentage is null where the mean size is within the margin. Agreement between methods doesn't show that they're right.", "quantities": [{"quantity": "binding of the last atom, against a lone adatom, in eV", "methods_and_checks": ["Slab DFT in our DFT code, on the lowest flat and heaped clusters that a search with learned potentials and DFT found. Each semilocal method relaxed those, and any hybrid's or VASP's values are single points. A positive binding is a gain. One that breaks or much stretches a bond of the slab counts as reacted, and is used only where no other was found, or where most clusters react. A cluster is heaped if an atom sits on top of others, or stands over 1.2 Å above one and clearly further from the slab, so an upright one counts. Any other is called flat, and can be tilted, puckered or even three-dimensional. Either may be a saddle. This method missed our own marks against measurements. In r²SCAN+rVV10, dimers' binding on metals had a median error of 47% (0.09 eV; always guessing the measured median gives 34%), too strong in 6 of 14, with the right sign in 10 of 11 changes over 0.1 eV. Lone atoms' binding, nearly all on metals, had a median error of 26% (0.53 eV; always guessing the measured median gives 15%), too strong in 21 of 26, with the right sign in 48 of 62 changes over 0.1 eV. Whether the flat cluster of six is the lower gave the observed wetting in 50 of 59 pairs, and wrongly said 'wets' in 9 and 'does not wet' in 0, while guessing that metals alone are wetted gets 50. No nitride, silica or passivated face was among these. The search can miss a form's lowest cluster, and the slab, its mesh or a sheet's cell can be too small. A search of twice the effort from another seed, on 25 random pairs whose surface mostly stays intact, ended over 0.1 eV lower for 8 of 129 structures and as much higher for 1 (by at most 1.2 eV, or 11% of that one's binding against free atoms). It found 6 forms that the first hadn't, and missed 3. With a denser mesh (and a metal one layer thicker) or a wider sheet, the binding per atom of 12 clusters of four against free atoms moved by at most 0.09 eV (2%). Heaped less flat moved by at most 0.11 eV (10% of its mean size), but for one case whose new search missed the lowest heap, by 2.0 eV."], "members": [{"member": "2 atoms", "note": "In r²SCAN+rVV10 and RPBE its lone adatom is another, from a wider search. Its own record lists doubts.", "PBEsol": 0.49, "r²SCAN+rVV10": 0.36, "RPBE": 0.38}, {"member": "3 atoms", "note": "In r²SCAN+rVV10 and RPBE its lone adatom is another, from a wider search. Its own record lists doubts.", "PBEsol": 0.6, "r²SCAN+rVV10": 0.84, "RPBE": 0.35}, {"member": "4 atoms", "note": "In r²SCAN+rVV10 and RPBE its lone adatom is another, from a wider search. Its own record lists doubts.", "PBEsol": 0.87, "r²SCAN+rVV10": 0.79, "RPBE": 0.52}, {"member": "5 atoms", "note": "In r²SCAN+rVV10 and RPBE its lone adatom is another, from a wider search. Its own record lists doubts.", "PBEsol": 0.7, "r²SCAN+rVV10": 1.14, "RPBE": 1.27}, {"member": "6 atoms", "note": "A reacted structure lies 0.5 eV lower in PBEsol. In r²SCAN+rVV10 and RPBE its lone adatom is another, from a wider search. Its own record lists doubts.", "PBEsol": 0.91, "r²SCAN+rVV10": 0.9, "RPBE": 0.73}], "agreement": {"margin": 0.05, "all methods": {"on_each_member's_sign": {"agree": 5, "disagree": 0}, "on_each_pair's_order": {"agree": 5, "disagree": 2, "too_close_to_tell": 3}}, "r²SCAN+rVV10 against PBEsol": {"on_each_member's_sign": {"agree": 5, "disagree": 0}, "on_each_pair's_order": {"agree": 6, "disagree": 2, "too_close_to_tell": 2}, "mean_difference": 0.092, "mean_absolute_difference_as_percent_of_the_mean_size": 25.2, "mean_absolute_difference_in_changes_between_members_as_percent_of_their_mean_size": 131.5}, "RPBE against PBEsol": {"on_each_member's_sign": {"agree": 5, "disagree": 0}, "on_each_pair's_order": {"agree": 6, "disagree": 2, "too_close_to_tell": 2}, "mean_difference": -0.064, "mean_absolute_difference_as_percent_of_the_mean_size": 40.9, "mean_absolute_difference_in_changes_between_members_as_percent_of_their_mean_size": 178.4}}}, {"quantity": "energy per atom over the bulk metal, in eV", "methods_and_checks": ["Slab DFT in our DFT code, on the lowest flat and heaped clusters that a search with learned potentials and DFT found. Each semilocal method relaxed those, and any hybrid's or VASP's values are single points. A positive binding is a gain. One that breaks or much stretches a bond of the slab counts as reacted, and is used only where no other was found, or where most clusters react. A cluster is heaped if an atom sits on top of others, or stands over 1.2 Å above one and clearly further from the slab, so an upright one counts. Any other is called flat, and can be tilted, puckered or even three-dimensional. Either may be a saddle. This method missed our own marks against measurements. In r²SCAN+rVV10, dimers' binding on metals had a median error of 47% (0.09 eV; always guessing the measured median gives 34%), too strong in 6 of 14, with the right sign in 10 of 11 changes over 0.1 eV. Lone atoms' binding, nearly all on metals, had a median error of 26% (0.53 eV; always guessing the measured median gives 15%), too strong in 21 of 26, with the right sign in 48 of 62 changes over 0.1 eV. Whether the flat cluster of six is the lower gave the observed wetting in 50 of 59 pairs, and wrongly said 'wets' in 9 and 'does not wet' in 0, while guessing that metals alone are wetted gets 50. No nitride, silica or passivated face was among these. The search can miss a form's lowest cluster, and the slab, its mesh or a sheet's cell can be too small. A search of twice the effort from another seed, on 25 random pairs whose surface mostly stays intact, ended over 0.1 eV lower for 8 of 129 structures and as much higher for 1 (by at most 1.2 eV, or 11% of that one's binding against free atoms). It found 6 forms that the first hadn't, and missed 3. With a denser mesh (and a metal one layer thicker) or a wider sheet, the binding per atom of 12 clusters of four against free atoms moved by at most 0.09 eV (2%). Heaped less flat moved by at most 0.11 eV (10% of its mean size), but for one case whose new search missed the lowest heap, by 2.0 eV."], "members": [{"member": "2 atoms", "note": "In r²SCAN+rVV10 and RPBE its lone adatom is another, from a wider search. Its own record lists doubts.", "PBEsol": 0.85, "r²SCAN+rVV10": 0.92, "RPBE": 0.5}, {"member": "3 atoms", "note": "In r²SCAN+rVV10 and RPBE its lone adatom is another, from a wider search. Its own record lists doubts.", "PBEsol": 0.73, "r²SCAN+rVV10": 0.7, "RPBE": 0.45}, {"member": "4 atoms", "note": "In r²SCAN+rVV10 and RPBE its lone adatom is another, from a wider search. Its own record lists doubts.", "PBEsol": 0.6, "r²SCAN+rVV10": 0.61, "RPBE": 0.38}, {"member": "5 atoms", "note": "In r²SCAN+rVV10 and RPBE its lone adatom is another, from a wider search. Its own record lists doubts.", "PBEsol": 0.56, "r²SCAN+rVV10": 0.48, "RPBE": 0.19}, {"member": "6 atoms", "note": "A reacted structure lies 0.5 eV lower in PBEsol. In r²SCAN+rVV10 and RPBE its lone adatom is another, from a wider search. Its own record lists doubts.", "PBEsol": 0.5, "r²SCAN+rVV10": 0.43, "RPBE": 0.15}], "agreement": {"margin": 0.04, "all methods": {"on_each_member's_sign": {"agree": 5, "disagree": 0}, "on_each_pair's_order": {"agree": 8, "disagree": 0, "too_close_to_tell": 2}}, "r²SCAN+rVV10 against PBEsol": {"on_each_member's_sign": {"agree": 5, "disagree": 0}, "on_each_pair's_order": {"agree": 9, "disagree": 0, "too_close_to_tell": 1}, "mean_difference": -0.02, "mean_absolute_difference_as_percent_of_the_mean_size": 8.0, "mean_absolute_difference_in_changes_between_members_as_percent_of_their_mean_size": 43.7}, "RPBE against PBEsol": {"on_each_member's_sign": {"agree": 5, "disagree": 0}, "on_each_pair's_order": {"agree": 8, "disagree": 0, "too_close_to_tell": 2}, "mean_difference": -0.314, "mean_absolute_difference_as_percent_of_the_mean_size": 48.5, "mean_absolute_difference_in_changes_between_members_as_percent_of_their_mean_size": 42.5}}}, {"quantity": "heaped less flat, for the whole cluster (positive if flat is lower), in eV", "methods_and_checks": ["Slab DFT in our DFT code, on the lowest flat and heaped clusters that a search with learned potentials and DFT found. Each semilocal method relaxed those, and any hybrid's or VASP's values are single points. A positive binding is a gain. One that breaks or much stretches a bond of the slab counts as reacted, and is used only where no other was found, or where most clusters react. A cluster is heaped if an atom sits on top of others, or stands over 1.2 Å above one and clearly further from the slab, so an upright one counts. Any other is called flat, and can be tilted, puckered or even three-dimensional. Either may be a saddle. This method missed our own marks against measurements. In r²SCAN+rVV10, dimers' binding on metals had a median error of 47% (0.09 eV; always guessing the measured median gives 34%), too strong in 6 of 14, with the right sign in 10 of 11 changes over 0.1 eV. Lone atoms' binding, nearly all on metals, had a median error of 26% (0.53 eV; always guessing the measured median gives 15%), too strong in 21 of 26, with the right sign in 48 of 62 changes over 0.1 eV. Whether the flat cluster of six is the lower gave the observed wetting in 50 of 59 pairs, and wrongly said 'wets' in 9 and 'does not wet' in 0, while guessing that metals alone are wetted gets 50. No nitride, silica or passivated face was among these. The search can miss a form's lowest cluster, and the slab, its mesh or a sheet's cell can be too small. A search of twice the effort from another seed, on 25 random pairs whose surface mostly stays intact, ended over 0.1 eV lower for 8 of 129 structures and as much higher for 1 (by at most 1.2 eV, or 11% of that one's binding against free atoms). It found 6 forms that the first hadn't, and missed 3. With a denser mesh (and a metal one layer thicker) or a wider sheet, the binding per atom of 12 clusters of four against free atoms moved by at most 0.09 eV (2%). Heaped less flat moved by at most 0.11 eV (10% of its mean size), but for one case whose new search missed the lowest heap, by 2.0 eV."], "members": [{"member": "4 atoms", "note": "In r²SCAN+rVV10 and RPBE its lone adatom is another, from a wider search. Its own record lists doubts.", "PBEsol": 0.42, "r²SCAN+rVV10": 0.53, "RPBE": 0.45}, {"member": "5 atoms", "note": "In r²SCAN+rVV10 and RPBE its lone adatom is another, from a wider search. Its own record lists doubts.", "PBEsol": 0.15, "r²SCAN+rVV10": 0.64, "RPBE": 0.92}, {"member": "6 atoms", "note": "A reacted structure lies 0.5 eV lower in PBEsol. In r²SCAN+rVV10 and RPBE its lone adatom is another, from a wider search. Its own record lists doubts.", "PBEsol": 0.4, "RPBE": 0.62}], "agreement": {"margin": 0.05, "all methods": {"on_each_member's_sign": {"agree": 3, "disagree": 0}, "on_each_pair's_order": {"agree": 0, "disagree": 2, "too_close_to_tell": 1}}, "RPBE against PBEsol": {"on_each_member's_sign": {"agree": 3, "disagree": 0}, "on_each_pair's_order": {"agree": 0, "disagree": 2, "too_close_to_tell": 1}, "mean_difference": 0.34, "mean_absolute_difference_as_percent_of_the_mean_size": 105.2, "mean_absolute_difference_in_changes_between_members_as_percent_of_their_mean_size": 274.1}, "r²SCAN+rVV10 against PBEsol": {"on_each_member's_sign": {"agree": 2, "disagree": 0}, "on_each_pair's_order": {"agree": 0, "disagree": 1}, "mean_difference": 0.3, "mean_absolute_difference_as_percent_of_the_mean_size": 105.3, "mean_absolute_difference_in_changes_between_members_as_percent_of_their_mean_size": 140.7}}}]}